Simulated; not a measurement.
{"property": "segregation of a dopant, solute or vacancy to a planar fault", "host": "GaSb", "host_structure": "zinc-blende", "fault": "coherent twin boundary on (1 1 1)", "guest": "Si on a site of Ga, at a charge of +1", "series": ["Guests on sites of Ga at the coherent twin boundary on (1 1 1) in zinc-blende GaSb"], "definition": "A segregation energy is that of the cell with the guest at a site, less that with it at the reference, 8.4 Å from the fault's middle. A negative one means that the fault binds the guest. The twin is a rotated one, which keeps the crystal's polarity. The cell has a uniform background of opposite charge, and no free carriers. The record is for this charge alone, which needn't be the stable one. The fault is polar: in r²SCAN an electron's potential energy steps by −0.009 eV across it, as the height rises towards the cation face. So a positive guest lies 0.009 eV higher anywhere above the fault, until free carriers screen the step. Its energies are shifted to count from the crystal on the other side, with the repeated cell's own field taken out. Every method takes r²SCAN's step, so they agree more than they otherwise would.", "method": "r²SCAN, with plane waves and PAW, in a fixed periodic cell of 240 sites, in which the faults lie 18 Å apart and the guest 15.0 Å from its images. The learned potential PET-MAD, which knows no charge, relaxed 20 starts, with the guest or its neighbours pushed off each site. r²SCAN relaxed every atom, from each ideal site, shaken and without symmetry. The plane waves faded out smoothly about a cutoff of 360 eV, with Gaussian smearing of 0.01 eV, and energies are taken to zero width. The k-mesh was 2×2×1, shifted off Γ. The DFT code's search for lower electronic states ran on each final structure, and included magnetic ones. HSE06 and PBEsol repeated the main sites as single points on r²SCAN's structures, at 300 and 300 eV. The structures were scaled by 0.997 for PBEsol, which brings the pure host to that functional's own volume. There is no spin–orbit coupling, and no vibration or temperature. Neighbours are listed out to 3.24 Å, or to 1.22 times the nearest one's distance if that is more.", "known_errors": "No segregation energy has been checked against a measurement. Wider or longer cells moved ten guests' energies by 0.003 eV (3%) on average, and at most by 0.019. A search with about three times the starts, and harder shakes, changed one of 32 cases drawn at random by over 0.01 eV: an interstitial H, by 0.08. None of those guests had a lone pair.", "segregation_energy_on_the_site_nearest_the_fault's_middle_eV": {"r2SCAN": -0.007, "HSE06": -0.003, "PBEsol": -0.012}, "agreement": "A method is within 0.01 of zero, so the sign is unsure. They span 0.009, or 123% of their mean size.", "lowest_site_near_the_fault": {"height_ang": 2.22, "segregation_energy_eV": {"r2SCAN": -0.01, "HSE06": -0.008, "PBEsol": -0.012}}, "sites": [{"height_ang": -1.34, "segregation_energy_eV": {"r2SCAN": -0.007, "HSE06": -0.003, "PBEsol": -0.012}, "r2SCAN": {"without_the_guest": {"stacking": "hexagonal", "neighbours_ang": "3 Sb at 2.657, 1 Sb at 2.672", "bader_charge_e": 0.38}, "neighbours_ang": "3 Sb at 2.626, 1 Sb at 2.642", "move_off_the_site_ang": 0.0, "bader_charge_e": 0.16, "gap_on_a_mesh_that_misses_the_band_edges_eV": 0.94}}, {"height_ang": 2.22, "segregation_energy_eV": {"r2SCAN": -0.01, "HSE06": -0.008, "PBEsol": -0.012}, "r2SCAN": {"without_the_guest": {"stacking": "cubic", "neighbours_ang": "4 Sb at 2.655", "bader_charge_e": 0.38}, "neighbours_ang": "4 Sb at 2.623", "move_off_the_site_ang": 0.01, "bader_charge_e": 0.17, "gap_on_a_mesh_that_misses_the_band_edges_eV": 0.94}}, {"height_ang": -4.88, "segregation_energy_eV": {"r2SCAN": 0.0}, "r2SCAN": {"without_the_guest": {"stacking": "cubic", "neighbours_ang": "4 Sb at 2.655", "bader_charge_e": 0.38}, "neighbours_ang": "1 Sb at 2.620, 3 Sb at 2.627", "move_off_the_site_ang": 0.01, "bader_charge_e": 0.17, "gap_on_a_mesh_that_misses_the_band_edges_eV": 0.98}}, {"height_ang": 5.76, "segregation_energy_eV": {"r2SCAN": 0.006}, "r2SCAN": {"without_the_guest": {"stacking": "cubic", "neighbours_ang": "4 Sb at 2.655", "bader_charge_e": 0.38}, "neighbours_ang": "4 Sb at 2.625", "move_off_the_site_ang": 0.0, "bader_charge_e": 0.17, "gap_on_a_mesh_that_misses_the_band_edges_eV": 0.98}}, {"height_ang": -8.42, "role": "the reference", "stands_at_eV": 0.0, "r2SCAN": {"without_the_guest": {"stacking": "cubic", "neighbours_ang": "4 Sb at 2.655", "bader_charge_e": 0.38}, "neighbours_ang": "4 Sb at 2.625", "move_off_the_site_ang": 0.01, "bader_charge_e": 0.17, "gap_on_a_mesh_that_misses_the_band_edges_eV": 0.97}}], "clean_fault_r2SCAN": {"energy_mJ_per_m2": 21.5, "expansion_along_the_normal_ang": 0.014, "volume_for_each_site_ang3": 28.85}, "perfect_crystal_r2SCAN": {"space_group": "F-43m (216)", "unstrained_cell_to_which_the_indices_refer": {"a_ang": 6.132, "b_ang": 6.132, "c_ang": 6.132, "alpha": 90.0, "beta": 90.0, "gamma": 90.0}, "bulk_modulus_at_fixed_shape_and_sites_GPa": 54, "unstrained_gap_eV": 0.42}, "structures_r2SCAN": {"about": "The atoms are those nearest the guest, in Å from it, with z along the fault's normal.", "cell_ang": [[13.009, -7.511, 0.0], [0.0, 15.021, 0.0], [0.0, 0.0, 35.433]], "at_a_height_of_-1.34_ang": ["Si 0.000 0.000 0.000", "Sb 2.142 1.237 -0.877", "Sb -0.001 -2.475 -0.877", "Sb -2.144 1.237 -0.877", "Sb -0.001 -0.001 2.642", "Ga 2.143 3.770 0.026", "Ga 4.337 -0.030 0.025", "Ga -2.194 -3.741 0.026", "Ga 2.194 -3.741 0.025", "Ga -4.337 -0.029 0.025", "Ga -2.143 3.771 0.025", "Ga 2.146 1.239 -3.561", "Ga 0.000 -2.478 -3.561", "Ga -2.146 1.239 -3.560", "Ga 2.188 1.263 3.549", "Ga -0.002 -2.529 3.548", "Ga -2.191 1.263 3.549"], "at_the_reference": ["Si 0.000 0.000 0.000", "Sb -0.001 0.000 2.623", "Sb 2.143 1.237 -0.878", "Sb -0.001 -2.475 -0.878", "Sb -2.144 1.237 -0.878", "Ga 4.337 -0.027 0.018", "Ga 2.145 3.770 0.019", "Ga -2.192 -3.743 0.019", "Ga 2.190 -1.264 3.525", "Ga 2.192 -3.743 0.018", "Ga -4.338 -0.027 0.018", "Ga 0.000 2.529 3.525", "Ga -2.191 -1.264 3.526", "Ga -2.146 1.239 -3.563", "Ga -2.146 3.771 0.018", "Ga 0.000 -2.478 -3.563", "Ga 2.146 1.239 -3.564"]}, "run_times": ["r²SCAN relaxation of the perfect crystal, in the DFT code (2 atoms): 9 s on 8 vCPUs (AMD EPYC).", "r²SCAN relaxation of a fault, with single points of it and of the perfect crystal, in the DFT code, 2 runs (20 to 40 atoms): 244 to 371 s each on 16 vCPUs (AMD EPYC, Intel Xeon).", "a search of a guest's sites and forms on the learned potential PET-MAD (240 atoms): 102 s on 16 vCPUs (AMD EPYC).", "r²SCAN runs of the wide cell without a guest, in the DFT code, 2 runs (240 atoms): 157 to 748 s each on 16 vCPUs (Intel Xeon).", "r²SCAN relaxation and single point of a guest at one site, in the DFT code, 5 runs (240 atoms): 734 to 2,691 s each on 16 vCPUs (AMD EPYC, Intel Xeon, Intel Xeon 6975P-C).", "HSE06 single points on r²SCAN's structures, in the DFT code (240 atoms): 112 s on one H100.", "PBEsol search for the perfect crystal's volume, in the DFT code (2 atoms): 5 s on 8 vCPUs (AMD EPYC).", "PBEsol single points on r²SCAN's structures, in the DFT code, 3 runs (240 atoms): 724 to 1,282 s each on 16 vCPUs (Intel Xeon)."]}